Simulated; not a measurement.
{"property": "energy of slip along a plane", "host": "AlN", "host_structure": "wurtzite", "slip": "slip by 1/3[-1 2 -1 0] on (1 0 -1 0)", "condition": "10×10²⁰ free holes per cm³", "series": ["The slip by 1/3[-1 2 -1 0] on (1 0 -1 0) in wurtzite AlN, by free carriers"], "definition": "It's the generalised stacking-fault energy: the excess over the perfect crystal, for each unit of area, as the crystal above a plane slips on that below. Its highest value is the unstable fault energy, and isn't a dislocation's Peierls barrier. On the straight path the atoms and the cell relax only along the normal. Its second half mirrors its first. No atom relaxes along the vector, and the plane keeps its smallest cell, so a lower route may exist. Where the plane has unlike gaps between its layers of atoms, the curve is for one of them, which the structure shows. The carriers have a uniform background of opposite charge in place of dopants, in the neutral crystal's lattice. The smearing weakens their binding, and a deep level can draw only on the carriers of this short cell.", "method": "r²SCAN, with plane waves and PAW, in a leaning periodic cell of 32 atoms with no vacuum, and one slip plane in its 22 Å. The learned potential PET-MAD mapped 121 shifts, up to 1.1 Å to either side of the straight path, in the unstrained neutral crystal. It found no route over 4% lower, and r²SCAN's top fell by under 2% when it was shaken and freed sideways. The plane waves faded out smoothly about a cutoff of 510 eV, with Gaussian smearing of 0.1 eV, and energies are taken to zero width. It was relaxed on 12×8×1 k-points, and its energy is on 26×16×2 (generalised). The DFT code's search for lower electronic states ran on each final structure, and included magnetic ones. HSE06, PBEsol and LDA repeated the highest points as single points on r²SCAN's structures, at 480, 480 and 480 eV. The structures were scaled by 1.002 for PBEsol and 0.994 for LDA, which brings the pure host to that functional's own volume. HSE06 took the coarser mesh, and its energies add r²SCAN's change from that to the finer one. There is no spin–orbit coupling, and no vibration or temperature. Neighbours are listed out to 2.30 Å, or to 1.22 times the nearest one's distance if that is more.", "known_errors": "The energy of slip hasn't been checked against measurements. Cells half as long again moved six curves' tops by 0.3% on average. A search on a wider grid, with about four times the points, found no lower unbroken path for any of 20 curves drawn at random. The effect of strain or of carriers hasn't been checked against measurements.", "geometry_r2SCAN": {"vector_in_the_printed_cells_ang": [-3.107, 0.0, 0.0], "its_length_ang": 3.107, "gap_between_the_atomic_planes_ang": 1.794}, "straight_path": {"highest_energy_mJ_per_m2": {"r2SCAN": 2716, "HSE06": 2694, "PBEsol": 2417, "LDA": 2516}, "agreement": "The methods agree on the sign. They span 299, or 12% of their mean size.", "its_share_of_the_vector": 0.5, "steepest_slope_r2SCAN_GPa": 27.91, "curve_r2SCAN": {"share_of_the_vector": [0.083, 0.167, 0.25, 0.333, 0.417, 0.5], "energy_mJ_per_m2": [157, 602, 1253, 1961, 2512, 2716], "restoring_stress_GPa": [11.92, 21.85, 27.51, 25.8, 15.39, 0.0], "expansion_along_the_normal_ang": [0.01, 0.03, 0.06, 0.1, 0.14, 0.16], "shortest_distance_across_the_plane_ang": ["Al–N 1.90", "N–Al 1.94", "N–Al 2.01", "N–Al 2.13", "N–Al 2.29", "N–Al 2.46"]}, "at_the_highest_point_r2SCAN": {"on_the_coarser_mesh_mJ_per_m2": 2714, "nearest_inequivalent_atoms": [{"element": "Al", "height_ang": -0.96, "neighbours_ang": "1 N at 1.905, 2 N at 1.916", "bader_charge_e": 2.48}, {"element": "N", "height_ang": -0.91, "neighbours_ang": "1 Al at 1.905, 2 Al at 1.934", "bader_charge_e": -2.44}, {"element": "N", "height_ang": 0.85, "neighbours_ang": "1 Al at 1.905, 2 Al at 1.934", "bader_charge_e": -2.44}, {"element": "Al", "height_ang": 0.91, "neighbours_ang": "1 N at 1.905, 2 N at 1.916", "bader_charge_e": 2.48}, {"element": "Al", "height_ang": 1.84, "neighbours_ang": "1 N at 1.880, 1 N at 1.904, 2 N at 1.934", "bader_charge_e": 2.49}, {"element": "N", "height_ang": 1.86, "neighbours_ang": "1 Al at 1.881, 1 Al at 1.904, 2 Al at 1.916", "bader_charge_e": -2.47}], "cell_ang": [[3.107, 0.0, 0.0], [0.0, 4.979, 0.0], [-1.554, 0.0, 21.684]], "atoms_ang": ["Al 0.000 0.014 0.819", "N 0.000 3.088 0.817", "Al 1.554 2.503 1.713", "N 1.554 0.599 1.717", "Al 1.554 0.014 3.509", "N 1.554 3.088 3.507", "Al 0.000 2.503 4.399", "N 0.000 0.599 4.411", "Al 0.000 0.014 6.200", "N 0.000 3.088 6.194", "Al 1.554 2.503 7.084", "N 1.554 0.599 7.107", "Al 1.554 0.014 8.893", "N 1.554 3.088 8.872", "Al 0.000 2.503 9.829", "N 0.000 0.599 9.886", "Al 1.554 0.014 11.697", "N 1.554 3.088 11.641", "Al 0.000 2.503 12.634", "N 0.000 0.599 12.655", "Al 0.000 0.014 14.443", "N 0.000 3.088 14.420", "Al 1.554 2.503 15.326", "N 1.554 0.599 15.332", "Al 1.554 0.014 17.127", "N 1.554 3.088 17.116", "Al 0.000 2.503 18.018", "N 0.000 0.599 18.019", "Al 0.000 0.014 19.814", "N 0.000 3.088 19.809", "Al 1.554 2.503 20.708", "N 1.554 0.599 20.709"]}}, "perfect_crystal_r2SCAN": {"space_group": "P6_3mc (186)", "unstrained_cell_to_which_the_indices_refer": {"a_ang": 3.107, "b_ang": 3.107, "c_ang": 4.979, "alpha": 90.0, "beta": 90.0, "gamma": 120.0}, "bulk_modulus_at_fixed_shape_and_sites_GPa": 211, "unstrained_gap_eV": 4.91, "atoms": [{"element": "Al", "neighbours_ang": "3 N at 1.887, 1 N at 1.904", "bader_charge_e": 2.5}, {"element": "N", "neighbours_ang": "3 Al at 1.887, 1 Al at 1.904", "bader_charge_e": -2.48}]}, "notes_on_the_results": {"doubts": ["In HSE06 the DFT code warned of excitonic_instability. That is a numerical caution on a cell with little or no gap, and not a finding."]}, "run_times": ["r²SCAN relaxation of the perfect crystal, in the DFT code (4 atoms): 10 s on 8 vCPUs (AMD EPYC).", "a search of paths of slip on the learned potential PET-MAD (20 atoms): 26 s on 16 vCPUs (AMD EPYC).", "r²SCAN single points of the perfect crystal, in the DFT code (32 atoms): 87 s on 8 vCPUs (AMD EPYC).", "r²SCAN relaxations and single points along a slip, in the DFT code, 7 runs (32 atoms): 153 to 1,110 s each on 16 vCPUs (AMD EPYC, Intel Xeon).", "HSE06 single points on r²SCAN's structures, in the DFT code (32 atoms): 686 s on 16 vCPUs (AMD EPYC).", "PBEsol search for the perfect crystal's volume, in the DFT code (4 atoms): 4 s on 8 vCPUs (AMD EPYC).", "PBEsol single points on r²SCAN's structures, in the DFT code (32 atoms): 139 s on 16 vCPUs (AMD EPYC).", "LDA search for the perfect crystal's volume, in the DFT code (4 atoms): 4 s on 8 vCPUs (AMD EPYC).", "LDA single points on r²SCAN's structures, in the DFT code (32 atoms): 157 s on 16 vCPUs (AMD EPYC)."]}